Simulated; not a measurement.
{"series": "Ordered monolayers: R–SH → RS* + ½ H₂; bare Ti(0001); 3.85 molecules per nm²", "what_changes": "the tail", "about": "These values are gathered from the members' own records, and the series may have further members that aren't given here. A pair of members is compared in the methods that have both. The methods disagree on it if two put it in opposite orders, each by more than any stated margin, and it's otherwise too close to tell if one is within that margin. Signs are counted likewise. A percentage is null where the mean size is within the margin. Agreement between methods doesn't show that they're right.", "quantities": [{"quantity": "the energy of the equation, per molecule, in eV", "methods_and_checks": ["Plane-wave PAW DFT in VASP 6.6.1, at 0 K with no vibrations. rev-vdW-DF2 relaxed the structures, and r²SCAN+rVV10, optB88-vdW and BEEF-vdW are single points on those. These calculations missed our marks against measured monolayers, as their changes of work function are off by 69 to 87%, mostly too negative, and their energies are unchecked. A second, harder search of 55 random layers found a packing over 0.1 eV lower for 3 of them, by up to 0.3 eV (16%). It moved their changes of work function, which depend strongly on the packing, by about 0.14 eV (12%) on average, and by up to 1.6 eV."], "members": [{"member": "R = butyl", "note": "A run with spin in rev-vdW-DF2, on the relaxations' k-points, kept 4.1 μB a cell, which the values leave out.", "rev-vdW-DF2": -3.16, "r²SCAN+rVV10": -3.43, "optB88-vdW": -3.27, "BEEF-vdW": -2.75}, {"member": "R = phenyl", "note": "A ring has leant over, and binds the metal through its own carbons, so its values are unlike an upright layer's, which in BEEF-vdW is often the lower. Another packing fell 0.27 eV a molecule lower in rev-vdW-DF2, as its S–C bond parted, so this layer may not last. A run with spin in rev-vdW-DF2, on the relaxations' k-points, kept 4.0 μB a cell, which the values leave out.", "rev-vdW-DF2": -4.16, "r²SCAN+rVV10": -4.64, "optB88-vdW": -4.06, "BEEF-vdW": -3.31}, {"member": "R = octyl", "note": "A run with spin in rev-vdW-DF2, on the relaxations' k-points, kept 4.0 μB a cell, which the values leave out.", "rev-vdW-DF2": -3.45, "r²SCAN+rVV10": -3.7, "optB88-vdW": -3.68, "BEEF-vdW": -3.06}, {"member": "R = dodecyl", "note": "A run with spin in rev-vdW-DF2, on the relaxations' k-points, kept 3.3 μB a cell, which the values leave out.", "rev-vdW-DF2": -3.8, "r²SCAN+rVV10": -4.06, "optB88-vdW": -4.18, "BEEF-vdW": -3.14}, {"member": "R = octadecyl", "note": "A run with spin in rev-vdW-DF2, on the relaxations' k-points, kept 3.5 μB a cell, which the values leave out.", "rev-vdW-DF2": -4.33, "r²SCAN+rVV10": -4.61, "optB88-vdW": -4.93, "BEEF-vdW": -3.51}], "agreement": {"margin": 0.1, "all methods": {"on_each_member's_sign": {"agree": 5, "disagree": 0}, "on_each_pair's_order": {"agree": 7, "disagree": 1, "too_close_to_tell": 2}}, "r²SCAN+rVV10 against rev-vdW-DF2": {"on_each_member's_sign": {"agree": 5, "disagree": 0}, "on_each_pair's_order": {"agree": 9, "disagree": 0, "too_close_to_tell": 1}, "mean_difference": -0.308, "mean_absolute_difference_as_percent_of_the_mean_size": 8.1, "mean_absolute_difference_in_changes_between_members_as_percent_of_their_mean_size": 15.7}, "optB88-vdW against rev-vdW-DF2": {"on_each_member's_sign": {"agree": 5, "disagree": 0}, "on_each_pair's_order": {"agree": 9, "disagree": 1}, "mean_difference": -0.244, "mean_absolute_difference_as_percent_of_the_mean_size": 7.5, "mean_absolute_difference_in_changes_between_members_as_percent_of_their_mean_size": 54.8}, "BEEF-vdW against rev-vdW-DF2": {"on_each_member's_sign": {"agree": 5, "disagree": 0}, "on_each_pair's_order": {"agree": 9, "disagree": 0, "too_close_to_tell": 1}, "mean_difference": 0.626, "mean_absolute_difference_as_percent_of_the_mean_size": 16.6, "mean_absolute_difference_in_changes_between_members_as_percent_of_their_mean_size": 43.6}}}, {"quantity": "the change of work function, in eV", "methods_and_checks": ["Plane-wave PAW DFT in VASP 6.6.1, at 0 K with no vibrations. rev-vdW-DF2 relaxed the structures, and r²SCAN+rVV10, optB88-vdW and BEEF-vdW are single points on those. These calculations missed our marks against measured monolayers, as their changes of work function are off by 69 to 87%, mostly too negative, and their energies are unchecked. A second, harder search of 55 random layers found a packing over 0.1 eV lower for 3 of them, by up to 0.3 eV (16%). It moved their changes of work function, which depend strongly on the packing, by about 0.14 eV (12%) on average, and by up to 1.6 eV."], "members": [{"member": "R = butyl", "note": "A run with spin in rev-vdW-DF2, on the relaxations' k-points, kept 4.1 μB a cell, which the values leave out.", "rev-vdW-DF2": -1.65, "r²SCAN+rVV10": -1.87, "optB88-vdW": -1.63, "BEEF-vdW": -1.55}, {"member": "R = phenyl", "note": "A ring has leant over, and binds the metal through its own carbons, so its values are unlike an upright layer's, which in BEEF-vdW is often the lower. Another packing fell 0.27 eV a molecule lower in rev-vdW-DF2, as its S–C bond parted, so this layer may not last. A run with spin in rev-vdW-DF2, on the relaxations' k-points, kept 4.0 μB a cell, which the values leave out.", "rev-vdW-DF2": -1.46, "r²SCAN+rVV10": -1.71, "optB88-vdW": -1.41, "BEEF-vdW": -1.28}, {"member": "R = octyl", "note": "A run with spin in rev-vdW-DF2, on the relaxations' k-points, kept 4.0 μB a cell, which the values leave out.", "rev-vdW-DF2": -1.76, "r²SCAN+rVV10": -1.97, "optB88-vdW": -1.73, "BEEF-vdW": -1.65}, {"member": "R = dodecyl", "note": "A run with spin in rev-vdW-DF2, on the relaxations' k-points, kept 3.3 μB a cell, which the values leave out.", "rev-vdW-DF2": -1.75, "r²SCAN+rVV10": -1.96, "optB88-vdW": -1.72, "BEEF-vdW": -1.64}, {"member": "R = octadecyl", "note": "A run with spin in rev-vdW-DF2, on the relaxations' k-points, kept 3.5 μB a cell, which the values leave out.", "rev-vdW-DF2": -1.73, "r²SCAN+rVV10": -1.95, "optB88-vdW": -1.71, "BEEF-vdW": -1.64}], "agreement": {"margin": 0.3, "all methods": {"on_each_member's_sign": {"agree": 5, "disagree": 0}, "on_each_pair's_order": {"agree": 0, "disagree": 0, "too_close_to_tell": 10}}, "r²SCAN+rVV10 against rev-vdW-DF2": {"on_each_member's_sign": {"agree": 5, "disagree": 0}, "on_each_pair's_order": {"agree": 0, "disagree": 0, "too_close_to_tell": 10}, "mean_difference": -0.222, "mean_absolute_difference_as_percent_of_the_mean_size": 13.3, "mean_absolute_difference_in_changes_between_members_as_percent_of_their_mean_size": null}, "optB88-vdW against rev-vdW-DF2": {"on_each_member's_sign": {"agree": 5, "disagree": 0}, "on_each_pair's_order": {"agree": 0, "disagree": 0, "too_close_to_tell": 10}, "mean_difference": 0.03, "mean_absolute_difference_as_percent_of_the_mean_size": 1.8, "mean_absolute_difference_in_changes_between_members_as_percent_of_their_mean_size": null}, "BEEF-vdW against rev-vdW-DF2": {"on_each_member's_sign": {"agree": 5, "disagree": 0}, "on_each_pair's_order": {"agree": 0, "disagree": 0, "too_close_to_tell": 10}, "mean_difference": 0.118, "mean_absolute_difference_as_percent_of_the_mean_size": 7.1, "mean_absolute_difference_in_changes_between_members_as_percent_of_their_mean_size": null}}}]}